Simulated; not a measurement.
{"formula": "KAlP2S6", "space_group": "Fdd2", "property": "Bader charges", "method": {"name": "r²SCAN+rVV10, with Bader's analysis of the density", "program": "our DFT code", "known_error": "In our tests on over 100 crystals, our DFT code's and VASP's mean charges of an element differed by 0.01 e in the median, and by about 0.3 e at most, in perchlorates, where our DFT code's match a calculation with all the electrons."}, "notes": ["A Bader charge is not an oxidation state: in a salt it's usually smaller, and in an alloy it also counts how the atoms share the space.", "Our own script averages the atoms' charges, and gives any maximum of the density on a bond between two like atoms of a non-metal or metalloid to those atoms.", "The remaining notes are on the crystal's structure and ground state.", "The gap in r²SCAN+rVV10 is typically 20 to 30% too narrow, by our tests."], "structure": {"cell": {"a": 9.008, "b": 10.78, "c": 21.023}, "sites": [["K", "8a", 0, 0, 0], ["Al", "8a", 0, 0, 0.3513], ["P", "16b", 0.1032, 0.439, 0.6903], ["S", "16b", 0.0111, 0.2297, 0.3666], ["S", "16b", 0.0478, 0.2581, 0.6784], ["S", "16b", 0.0528, 0.2247, 0.5267]], "relaxed_in": "r²SCAN+rVV10", "starting_structure": "a guess, made by putting other elements into another crystal's structure, and relaxing or resizing it with learned potentials"}, "values": {"mean_charges_e": {"K": 0.83, "Al": 2.36, "P": 1.28, "S": -0.96}, "mean_basin_volumes_Å3": {"K": 20.7, "Al": 4.8, "P": 11.4, "S": 32.4}}, "ground_state": {"method": "r²SCAN+rVV10", "program": "our DFT code", "energy_above_hull_meV_per_atom": 7, "magnetic_order": "none"}, "notes_on_the_results": {"notes": ["The basins leave out 5% of the cell, where the density is under 0.001 electrons per bohr³.", "The remaining notes are on the crystal's structure and ground state.", "Another structure of this formula, one from our own calculations in space group Fdd2 too but with its atoms arranged differently, lies 5 meV per atom below the crystal."]}, "run_times": {"this_property": ["Our DFT code, r²SCAN+rVV10 single point with Bader charges (20 atoms, 96 k-points): 19 s on 16 vCPUs (AMD EPYC)."]}}